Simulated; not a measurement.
{"formula": "Gd5O4(TeO3)2Br3", "space_group": "C2/m", "property": "effective masses", "method": {"name": "r²SCAN without spin–orbit coupling or phonons, as the bare bands' conductivity masses, averaged over each edge's carriers at 300 K", "program": "The DFT code and BoltzTraP2 26.3.1", "known_error": "We have no test on magnets or on bands as narrow as its holes', whose masses depend strongly on the functional, and whose real carriers often hop as small polarons."}, "notes": ["A carrier's mass is the harmonic mean over directions.", "The distance to the next band is the least at one k-point, among the states within 0.1 eV of the edge.", "Spin–orbit coupling on its heavy atoms can change the masses markedly.", "The moments are held in their order, which a real crystal may have lost at 300 K. Another order, even of nearly the same energy, can halve or double a heavy mass.", "The remaining notes are on the crystal's structure and ground state.", "The gap in r²SCAN is typically 20 to 30% too narrow, by our tests.", "r²SCAN can choose the wrong magnetic order, or give one to a crystal that really has none."], "caution": "The crystal's structure or ground state is in some doubt; see the notes after the results.", "structure": {"cell": {"a": 12.487, "b": 5.581, "c": 10.329, "beta": 92.01}, "sites": [["Gd", "2a", 0, 0, 0], ["Gd", "4i", 0.293, 0, 0.0988], ["Gd", "4i", 0.3942, 0, 0.7804], ["Te", "4i", 0.0797, 0, 0.6823], ["Br", "2d", 0, 0.5, 0.5], ["Br", "4i", 0.1782, 0, 0.3574], ["O", "4i", 0.2212, 0, 0.7371], ["O", "8j", 0.0462, 0.2437, 0.8038], ["O", "8j", 0.1468, 0.2521, 0.0554]], "relaxed_in": "r²SCAN", "starting_structure": "a guess, made by putting other elements into another crystal's structure, and relaxing or resizing it with learned potentials"}, "values": {"electron_mass_mₑ": 1.4, "electron_masses_by_direction_mₑ": {"along b": 0.52, "at 6° from the normal to the ab plane": 5.8, "at 6° from a": 46}, "electron_density_of_states_mass_mₑ": 3.1, "effective_density_of_conduction_states_at_300_K_per_cm3": 1.4e+20, "distance_to_the_next_conduction_band_of_its_spin_eV": 0.04, "hole_mass_mₑ": 3.4, "hole_masses_by_direction_mₑ": {"along b": 1.2, "at 5° from [101]": 28, "at 16° from [10−1]": 37}, "hole_density_of_states_mass_mₑ": 5.2, "effective_density_of_valence_states_at_300_K_per_cm3": 3e+20, "distance_to_the_next_valence_band_of_its_spin_eV": 0.0}, "ground_state": {"method": "r²SCAN", "program": "dft", "energy_above_hull_meV_per_atom": 0, "magnetic_order": "antiferromagnetic", "kind_of_order_is_decided_in_this_method": false}, "notes_on_the_results": {"notes": ["The magnetic cell is twice as large as the crystal's primitive cell. That folds the bands, so the next band can be the same one, brought from another wavevector.", "The remaining notes are on the crystal's structure and ground state.", "The magnetic order is undecided, since the lowest states are too close to rank with confidence."]}, "run_times": {"this_property": ["r²SCAN single point with band energies, 9 runs (40 atoms, 60 k-points, spin-polarised): from 32 s (bands at 1 k-point) to 6.8 min (bands at 160 k-points) on 16 vCPUs, summing to 33 min.", "BoltzTraP2, band interpolation and Boltzmann transport (40 atoms, 34 bands, 438 irreducible k-points): 7 s on 4 vCPUs (Intel Xeon).", "Together these used 8.8 vCPU-hours."]}}